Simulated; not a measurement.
{"formula": "Mn2S3", "space_group": "P-31c", "property": "Bader charges", "method": {"name": "r²SCAN, with Bader's analysis of the density", "program": "our DFT code", "known_error": "In our tests on over 100 crystals, our DFT code's and VASP's mean charges of an element differed by 0.01 e in the median, and by about 0.3 e at most, in perchlorates, where our DFT code's match a calculation with all the electrons."}, "notes": ["A Bader charge is not an oxidation state: in a salt it's usually smaller, and in an alloy it also counts how the atoms share the space.", "Our own script averages the atoms' charges, and gives any maximum of the density on a bond between two like atoms of a non-metal or metalloid to those atoms.", "Electrons between the atoms, as in an electride, count as an atom's unless the density has a maximum there.", "The remaining notes are on the crystal's structure and ground state.", "Without a U, r²SCAN can turn an insulating sulfide or selenide with moments into a metal, as r²SCAN did GaV₄S₈ in our tests, though most such metals had no gap in HSE06 either.", "r²SCAN can give a metal moments that are too large, or that the real one lacks, and can choose the wrong order.", "r²SCAN's large moments on Mn made several metals' volumes over 5% too large in our tests."], "caution": "The crystal's structure or ground state is in some doubt; see the notes after the results.", "values": {"mean_charges_e": {"Mn": 1.32, "S": -0.88}, "mean_basin_volumes_Å3": {"Mn": 9.9, "S": 24.0}}, "structure": {"cell": {"a": 6.011, "c": 11.734}, "sites": [["Mn", "2b", 0, 0, 0], ["Mn", "2c", "1/3", "2/3", 0.25], ["Mn", "4f", "1/3", "2/3", 0.5065], ["S", "12i", 0.0105, 0.3474, 0.1144]], "relaxed_in": "r²SCAN", "starting_structure": "a guess, made by putting other elements into another crystal's structure, and relaxing or resizing it with learned potentials"}, "ground_state": {"method": "r²SCAN", "program": "our DFT code", "energy_above_hull_meV_per_atom": 41, "magnetic_order": "antiferromagnetic"}, "notes_on_the_results": {"notes": ["The remaining notes are on the crystal's structure and ground state.", "In its magnetic order, a distortion strains the crystal by up to 0.8% and shifts atoms by up to 0.05 Å, which is averaged out in the structure that is given."]}, "run_times": {"this_property": ["Our DFT code, r²SCAN single point with Bader charges (40 atoms, 160 k-points, spin-polarised): 6.5 min on 16 vCPUs (Intel Xeon)."]}}